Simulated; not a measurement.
{"formula": "SAt2O6", "space_group": "C2/c", "property": "orbital make-up of the electronic states", "method": {"name": "r²SCAN+rVV10, with Löwdin's projections of the states", "program": "our DFT code", "known_error": "In our tests on 61 crystals, our DFT code and VASP agreed within 0.05 eV on a centre and 1 point on a share nine times in ten, but another choice of orbitals often changes a share by 10 to 60% of itself, and typically moves a centre by 0.1 eV, or by 0.3 for an early metal's d and 0.7 for a metal's p."}, "notes": ["Our DFT code projects the states on free atoms' orbitals, made orthogonal by Löwdin's method, and our own script averages over energy, so counts and shares are approximate.", "A shell's centre is the mean energy of the middle 80% of its filled states, over all its element's atoms, and its marks are the means around their 10% and 90% points. Its count includes its share of the bonds, so a formally empty shell has one too.", "What a shell has below the lowest energy that is counted, as in the 2s bands of N, O and F, is left out, so its count can be short.", "Energies are from the valence-band top, and states are counted down to −12 eV. A shell may have gaps between its marks, so its centre is a mean and needn't be a level. Weight in a distant band can pull a mark far out, and the centre too.", "The shares of the highest filled and the lowest empty state are means over any states that are degenerate with them. Those within 0.3 eV can differ, since a flatter band nearby can outweigh that state.", "The rest of the states lies in shells that aren't named, such as most elements' outer s, or in no orbital, as between the atoms.", "These states are calculated without spin–orbit coupling, which would split At 6p.", "The remaining notes are on the crystal's structure and ground state.", "Nearly all the compounds of At from which the hull is built are copies of like elements' compounds, so a missing competing phase is likelier than usual.", "Spin–orbit coupling, left out unless a result names it, is strong in At. In our r²SCAN tests it raised four astatides' formation energies by 0.2 eV per At atom, lowered KAtF₄'s by as much, and narrowed the astatides' gaps by up to 0.9 eV.", "The gap in r²SCAN+rVV10 is typically 20 to 30% too narrow, by our tests."], "structure": {"cell": {"a": 15.707, "b": 4.751, "c": 9.884, "beta": 125.47}, "sites": [["S", "4e", 0, 0.1846, 0.25], ["At", "8f", 0.1613, 0.2911, 0.7532], ["O", "8f", 0.021, 0.3606, 0.1487], ["O", "8f", 0.0916, 0.0039, 0.3682], ["O", "8f", 0.2163, 0.4973, 0.1363]], "relaxed_in": "r²SCAN+rVV10", "starting_structure": "a guess, made by putting other elements into another crystal's structure, with its cell estimated from like compounds, by learned potentials and a fit to DFT's volumes"}, "values": {"filled_shells": {"S 3p": {"electrons_per_atom": 1.2, "centre_eV": -7.2, "lower_mark_eV": -8.0, "upper_mark_eV": -4.8}, "At 6p": {"electrons_per_atom": 3.2, "centre_eV": -2.96, "lower_mark_eV": -6.9, "upper_mark_eV": -0.4}, "O 2p": {"electrons_per_atom": 4.8, "centre_eV": -3.75, "lower_mark_eV": -7.4, "upper_mark_eV": -1.5}}, "shares_within_0.3_eV_of_the_valence_band_top_percent": {"At 6p": 65, "O 2p": 31, "the rest": 3}, "shares_within_0.3_eV_of_the_conduction_band_bottom_percent": {"At 6p": 65, "O 2p": 20, "S 3p": 2, "the rest": 13}, "shares_of_the_highest_filled_state_percent": {"At 6p": 70, "O 2p": 29, "the rest": 1}, "shares_of_the_lowest_empty_state_percent": {"At 6p": 66, "O 2p": 19, "S 3p": 2, "the rest": 13}}, "ground_state": {"method": "r²SCAN+rVV10", "program": "our DFT code", "energy_above_hull_meV_per_atom": 0, "magnetic_order": "none"}, "run_times": {"this_property": ["Our DFT code, r²SCAN+rVV10 single point with density of states (18 atoms, 6×6×6 k-mesh, 13×13×13 k-mesh for the density of states): 2.2 min on 16 vCPUs (Intel Xeon)."]}}